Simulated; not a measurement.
{"material": "Pnma BaCO₃(101) on P2₁/m ZrSe₃(001)", "family": "junctions of semiconductors and insulators", "design": {"substrate": "ZrSe3", "film": "BaCO3", "fit": 1}, "method": "One abrupt interface between two stoichiometric slabs in vacuum, at 0 K, with the film strained to the substrate. Each crystal was relaxed beforehand in r²SCAN+rVV10 in VASP. The learned potential PET-MAD ranked its faces and endings, and with D3 chose the arrangement, and but for a ferromagnet set the film's thinning and inner displacements and each slab's far face, which DFT holds as they are. r²SCAN+rVV10 in our DFT code (PAW, 480 eV, dipole correction) relaxed up to 6 Å on each side of the interface, and the same atoms of each slab alone, for up to three pairs of endings. The values are those of the pair with the highest work of separation less what its two cuts cost in the potential. Band edges are those of the unstrained bulk crystals in HSE06, plus any spin–orbit shift from r²SCAN in VASP, lined up by the atoms' potentials in each slab's middle, and followed to the interface along any field there.", "check_against_measurements": {"summary": "The valence offsets were compared with published measurements on 103 pairs, whatever face was measured, and the conduction offsets on 40, many of them derived from measured gaps. They were 0.91 and 0.93 eV off (root mean square). Half of the valence offsets were within 0.38 eV, but 19 missed by over 1 eV, and the worst by 3.9 eV. Sorted afterwards, those with a face that is said to be made neutral by a partly filled plane, or with a warning of a field, did no better than predicting no change, and those with a gap of over 6 eV were about 1.2 eV off. The work and the dipole are unchecked. About a fifth of the library was added after this comparison: most of its magnets, ordered alloys and semimetals, every crystal of over 24 atoms, and those with Pr, Nd or a noble gas.", "properties": {"valence offset": {"bar": "missed, with a mean error in a change of 0.92 eV, against a bar of 0.35 and 1.76 for predicting no change", "least_change_taken_as_resolved": "0.95 eV"}, "conduction offset": {"bar": "missed, with a mean error in a change of 0.70 eV, against a bar of 0.35 and 1.42 for predicting no change", "least_change_taken_as_resolved": "0.95 eV"}}}, "warnings": ["Nothing tests whether the two crystals would react, or whether this interface could be grown. Other faces, endings or oxygen contents can give very different values."], "substrate": {"formula": "ZrSe3", "space_group": "P2_1/m", "lattice_lengths_A": [5.418, 3.761, 9.544], "face": "(001)", "cells_in_the_ending": 1, "outer_planes_before_relaxing": "Se₂, Zr at 1.7 Å, Se at 2.6 Å", "hse06_gap_eV": 0.95, "spin_orbit_coupling_included": true, "bare_ionisation_energy_eV": 5.71, "bare_electron_affinity_eV": 4.77}, "film": {"formula": "BaCO3", "space_group": "Pnma", "lattice_lengths_A": [6.271, 5.323, 8.919], "face": "(101)", "cells_in_the_ending": 1, "outer_planes_before_relaxing": "O₂, BaC at 0.3 Å, O₃ at 0.9 Å, BaC at 1.2 Å", "hse06_gap_eV": 6.26, "spin_orbit_coupling_included": true, "bare_ionisation_energy_eV": 6.26, "bare_electron_affinity_eV": -0.0}, "fit": "1 cell of BaCO₃(101) on 3 of ZrSe₃(001), with [010] along [100], in 61.1 Å² and 152 atoms; the film is strained by +3.5% and +1.8% in the plane and −1.4% along its normal", "values": {"valence_offset_eV": -0.63, "conduction_offset_eV": 4.69, "work_of_separation_J_per_m2": 0.25, "shortest_distance_across_A": 3.3, "interface_dipole_eV": -0.08, "alignment": "straddling (type I), with the lower conduction edge in ZrSe₃ and the higher valence edge in ZrSe₃"}, "standard_errors": {}, "definitions": {"valence_offset_eV": "The film's valence edge less the substrate's.", "conduction_offset_eV": "The film's conduction edge less the substrate's.", "work_of_separation_J_per_m2": "The energy to part the interface into two relaxed slabs, with the film still strained.", "shortest_distance_across_A": "The shortest distance between an atom of the substrate and one of the film.", "interface_dipole_eV": "How far joining raises the film's levels against the substrate's, from where a common vacuum level puts them."}, "search": ["the learned potential PET-MAD, with D3's dispersion, relaxed 32 placings, and has a work of separation of 0.29 J/m² for this one", "ZrSe₃ ends, before relaxing and in one cell of its face, in Se₂, Zr at 1.7 Å, Se at 2.6 Å", "BaCO₃ ends, before relaxing and in one cell of its face, in O₂, BaC at 0.3 Å, O₃ at 0.9 Å, BaC at 1.2 Å"], "other_endings": [], "bonding": "shortest distance across 3.30 Å (O–Se, the film's atom first); contacts within 1.17 times their covalent radii and 0.7 Å of both atoms' shortest: Ba–Se 3.3 per nm² at 3.56–3.59 Å", "structure": {"cell_A": [[0.0, 5.418, 0.0], [-11.283, 0.0, 0.0], [0.0, 0.0, 60.48]], "symbols": "Se Se Zr Se Se Zr Se Se Se Se Zr Se Se Zr Se Se Se Se Zr Se Se Zr Se Se Se Se Zr Se Se Zr Se Se Se Se Zr Se Se Zr Se Se Se Se Zr Se Se Zr Se Se Se Se Zr Se Se Zr Se Se Se Se Zr Se Se Zr Se Se Se Se Zr Se Se Zr Se Se O O Ba C O O O Ba C O O C Ba O O O C Ba O O O O Ba C O O O Ba C O O C Ba O O O C Ba O O O O Ba C O O O Ba C O O C Ba O O O C Ba O O O O Ba C O O O Ba C O O C Ba O O O C Ba O O", "substrate_atoms": 72, "positions_from_the_learned_potential_A": [[-6.58, 5.23, 6.83], [-6.59, 2.16, 6.86], [-4.7, 0.98, 8.48], [-4.7, 3.69, 9.47], [-6.58, 0.98, 10.46], [-6.58, 3.69, 11.45], [-4.7, 2.49, 13.05], [-4.7, 4.84, 13.11], [-6.58, 1.06, 16.29], [-6.58, 3.41, 16.35], [-4.7, 2.21, 17.95], [-4.7, 4.92, 18.92], [-6.58, 2.21, 19.94], [-6.58, 4.92, 20.91], [-4.7, 3.72, 22.52], [-4.7, 0.66, 22.57], [-6.58, 2.29, 25.75], [-6.58, 4.64, 25.81], [-4.7, 3.45, 27.41], [-4.69, 0.74, 28.41], [-6.57, 3.44, 29.4], [-6.56, 0.74, 30.37], [-4.7, 4.98, 32.03], [-4.71, 1.91, 32.04], [-2.82, 5.23, 6.83], [-2.83, 2.16, 6.86], [-0.94, 0.98, 8.48], [-0.94, 3.69, 9.47], [-2.82, 0.98, 10.46], [-2.82, 3.69, 11.45], [-0.94, 2.49, 13.05], [-0.94, 4.84, 13.11], [-2.82, 1.06, 16.29], [-2.82, 3.41, 16.35], [-0.94, 2.21, 17.95], [-0.94, 4.92, 18.92], [-2.82, 2.21, 19.94], [-2.82, 4.92, 20.91], [-0.94, 3.72, 22.52], [-0.94, 0.66, 22.57], [-2.82, 2.29, 25.75], [-2.82, 4.64, 25.81], [-0.94, 3.45, 27.41], [-0.96, 0.74, 28.39], [-2.82, 3.44, 29.4], [-2.81, 0.74, 30.4], [-0.93, 4.97, 32.01], [-0.93, 1.89, 32.05], [-10.34, 5.23, 6.83], [-10.35, 2.16, 6.86], [-8.47, 0.98, 8.48], [-8.46, 3.69, 9.47], [-10.34, 0.98, 10.46], [-10.34, 3.69, 11.45], [-8.46, 2.49, 13.05], [-8.46, 4.84, 13.11], [-10.34, 1.06, 16.29], [-10.34, 3.41, 16.35], [-8.46, 2.21, 17.95], [-8.46, 4.92, 18.92], [-10.34, 2.21, 19.94], [-10.34, 4.92, 20.91], [-8.46, 3.72, 22.52], [-8.46, 0.66, 22.57], [-10.34, 2.29, 25.75], [-10.34, 4.64, 25.81], [-8.46, 3.45, 27.41], [-8.45, 0.74, 28.39], [-10.35, 3.44, 29.39], [-10.37, 0.74, 30.35], [-8.47, 4.98, 31.95], [-8.47, 1.91, 31.95], [-10.75, 2.22, 53.65], [-10.76, 4.48, 53.62], [-8.4, 0.64, 53.35], [-10.2, 3.35, 53.38], [-5.95, 1.76, 52.87], [-5.91, 4.95, 52.95], [-9.0, 3.35, 52.86], [-1.42, 0.66, 52.62], [-5.33, 0.65, 52.69], [-4.12, 0.65, 52.2], [-2.02, 3.36, 51.77], [-1.0, 3.37, 50.99], [-4.76, 3.37, 51.1], [-8.42, 0.66, 50.77], [-0.44, 2.26, 50.64], [-0.48, 4.49, 50.6], [-7.3, 0.66, 50.12], [-9.11, 3.36, 50.09], [-6.79, 1.78, 49.74], [-6.73, 4.96, 49.82], [-3.29, 2.27, 48.91], [-3.45, 4.5, 48.7], [-1.02, 0.68, 48.46], [-2.87, 3.38, 48.41], [-9.73, 1.78, 47.85], [-9.55, 4.99, 48.03], [-1.82, 3.35, 47.66], [-5.4, 0.66, 47.61], [-9.12, 0.68, 47.55], [-8.13, 0.66, 46.72], [-5.82, 3.37, 46.77], [-4.83, 3.36, 45.94], [-8.55, 3.38, 45.88], [-0.86, 0.67, 45.83], [-4.21, 2.26, 45.63], [-4.41, 4.46, 45.45], [-11.08, 0.65, 45.08], [-1.64, 3.35, 45.02], [-10.65, 1.76, 44.58], [-10.49, 4.96, 44.78], [-7.03, 2.27, 43.85], [-7.19, 4.5, 43.64], [-4.75, 0.68, 43.4], [-6.6, 3.38, 43.35], [-2.18, 1.78, 42.79], [-2.0, 4.99, 42.97], [-5.55, 3.35, 42.59], [-9.13, 0.66, 42.55], [-1.57, 0.68, 42.49], [-0.58, 0.66, 41.66], [-9.55, 3.37, 41.71], [-8.56, 3.36, 40.88], [-1.0, 3.38, 40.82], [-4.59, 0.67, 40.77], [-7.95, 2.26, 40.57], [-8.15, 4.46, 40.39], [-3.53, 0.65, 40.02], [-5.38, 3.35, 39.96], [-3.02, 1.76, 39.61], [-3.01, 4.94, 39.68], [-10.88, 2.26, 38.7], [-10.93, 4.5, 38.63], [-8.56, 0.68, 38.31], [-10.37, 3.38, 38.32], [-5.92, 1.78, 37.82], [-5.91, 4.97, 37.84], [-9.26, 3.39, 37.66], [-1.65, 0.66, 37.34], [-5.38, 0.66, 37.46], [-4.35, 0.66, 36.69], [-2.28, 3.38, 36.28], [-1.08, 3.38, 35.77], [-4.96, 3.38, 35.78], [-8.72, 0.68, 35.56], [-0.46, 2.27, 35.57], [-0.49, 4.49, 35.51], [-7.49, 0.68, 35.12], [-9.32, 3.39, 35.03], [-6.92, 1.8, 34.89], [-6.91, 4.97, 34.92]], "relaxed_positions_A": [[-6.58, 5.23, 6.83], [-6.59, 2.16, 6.86], [-4.7, 0.98, 8.48], [-4.7, 3.69, 9.47], [-6.58, 0.98, 10.46], [-6.58, 3.69, 11.45], [-4.7, 2.49, 13.05], [-4.7, 4.84, 13.11], [-6.58, 1.06, 16.29], [-6.58, 3.41, 16.35], [-4.7, 2.21, 17.95], [-4.7, 4.92, 18.92], [-6.58, 2.21, 19.94], [-6.58, 4.92, 20.91], [-4.7, 3.72, 22.52], [-4.7, 0.66, 22.57], [-6.58, 2.29, 25.75], [-6.58, 4.64, 25.81], [-4.7, 3.45, 27.41], [-4.69, 0.74, 28.39], [-6.58, 3.44, 29.4], [-6.57, 0.74, 30.36], [-4.71, 4.98, 32.03], [-4.71, 1.91, 32.03], [-2.82, 5.23, 6.83], [-2.83, 2.16, 6.86], [-0.94, 0.98, 8.48], [-0.94, 3.69, 9.47], [-2.82, 0.98, 10.46], [-2.82, 3.69, 11.45], [-0.94, 2.49, 13.05], [-0.94, 4.84, 13.11], [-2.82, 1.06, 16.29], [-2.82, 3.41, 16.35], [-0.94, 2.21, 17.95], [-0.94, 4.92, 18.92], [-2.82, 2.21, 19.94], [-2.82, 4.92, 20.91], [-0.94, 3.72, 22.52], [-0.94, 0.66, 22.57], [-2.82, 2.29, 25.75], [-2.82, 4.64, 25.81], [-0.94, 3.45, 27.41], [-0.96, 0.74, 28.38], [-2.82, 3.44, 29.41], [-2.81, 0.74, 30.4], [-0.94, 4.97, 32.01], [-0.93, 1.9, 32.04], [-10.34, 5.23, 6.83], [-10.35, 2.16, 6.86], [-8.47, 0.98, 8.48], [-8.46, 3.69, 9.47], [-10.34, 0.98, 10.46], [-10.34, 3.69, 11.45], [-8.46, 2.49, 13.05], [-8.46, 4.84, 13.11], [-10.34, 1.06, 16.29], [-10.34, 3.41, 16.35], [-8.46, 2.21, 17.95], [-8.46, 4.92, 18.92], [-10.34, 2.21, 19.94], [-10.34, 4.92, 20.91], [-8.46, 3.72, 22.52], [-8.46, 0.66, 22.57], [-10.34, 2.29, 25.75], [-10.34, 4.64, 25.81], [-8.46, 3.45, 27.41], [-8.46, 0.74, 28.38], [-10.35, 3.44, 29.39], [-10.37, 0.74, 30.35], [-8.48, 4.98, 31.96], [-8.47, 1.92, 31.95], [-10.75, 2.22, 53.65], [-10.76, 4.48, 53.62], [-8.41, 0.64, 53.35], [-10.2, 3.35, 53.38], [-5.95, 1.76, 52.87], [-5.92, 4.95, 52.95], [-9.0, 3.35, 52.86], [-1.42, 0.66, 52.62], [-5.33, 0.65, 52.69], [-4.12, 0.65, 52.2], [-2.02, 3.36, 51.77], [-1.0, 3.37, 50.99], [-4.76, 3.37, 51.1], [-8.42, 0.66, 50.77], [-0.44, 2.26, 50.63], [-0.49, 4.49, 50.6], [-7.3, 0.66, 50.12], [-9.11, 3.36, 50.09], [-6.79, 1.78, 49.74], [-6.74, 4.96, 49.82], [-3.3, 2.27, 48.91], [-3.46, 4.5, 48.7], [-1.02, 0.68, 48.46], [-2.87, 3.38, 48.41], [-9.73, 1.78, 47.85], [-9.55, 4.99, 48.03], [-1.82, 3.36, 47.65], [-5.4, 0.66, 47.61], [-9.12, 0.68, 47.55], [-8.13, 0.66, 46.71], [-5.82, 3.37, 46.77], [-4.83, 3.36, 45.94], [-8.55, 3.38, 45.88], [-0.86, 0.67, 45.83], [-4.22, 2.26, 45.63], [-4.42, 4.46, 45.45], [-11.08, 0.65, 45.08], [-1.65, 3.35, 45.02], [-10.66, 1.76, 44.58], [-10.49, 4.96, 44.78], [-7.03, 2.27, 43.85], [-7.19, 4.5, 43.64], [-4.76, 0.68, 43.4], [-6.61, 3.38, 43.35], [-2.18, 1.78, 42.79], [-2.0, 4.99, 42.97], [-5.56, 3.36, 42.59], [-9.14, 0.66, 42.55], [-1.57, 0.68, 42.49], [-0.58, 0.66, 41.65], [-9.56, 3.37, 41.71], [-8.56, 3.36, 40.88], [-1.0, 3.38, 40.82], [-4.59, 0.67, 40.77], [-7.95, 2.26, 40.57], [-8.15, 4.46, 40.39], [-3.53, 0.65, 40.02], [-5.38, 3.35, 39.96], [-3.03, 1.76, 39.61], [-3.02, 4.94, 39.67], [-10.9, 2.26, 38.67], [-10.94, 4.5, 38.61], [-8.55, 0.68, 38.34], [-10.37, 3.38, 38.31], [-5.92, 1.78, 37.8], [-5.9, 4.96, 37.82], [-9.24, 3.38, 37.67], [-1.64, 0.67, 37.35], [-5.38, 0.66, 37.44], [-4.35, 0.66, 36.67], [-2.26, 3.37, 36.28], [-1.07, 3.38, 35.75], [-4.94, 3.38, 35.8], [-8.67, 0.68, 35.6], [-0.46, 2.27, 35.54], [-0.49, 4.5, 35.47], [-7.46, 0.68, 35.1], [-9.28, 3.4, 35.08], [-6.9, 1.8, 34.84], [-6.89, 4.97, 34.86]], "largest_force_eV_per_A": 0.052}, "notes_on_the_results": {"warnings": ["In the slab of BaCO₃, the elements' potentials have shifted from the bulk's by amounts that differ by 0.39 eV, and their mean places its edges."]}, "run_times": ["structure search with the learned potential PET-MAD and D3 (152 atoms): 496 s on 16 vCPUs (AMD EPYC).", "r²SCAN+rVV10 potentials and edges of a bulk crystal in our DFT code, 2 runs (8 to 20 atoms): 6 to 10 s each on 16 vCPUs (AMD EPYC).", "HSE06 band edges of a bulk crystal in our DFT code, 2 runs (8 to 20 atoms): 8 to 9 s each on 16 vCPUs (AMD EPYC).", "r²SCAN+rVV10 relaxation of a slab in our DFT code, 3 runs (72 to 152 atoms): 54 to 505 s each on 16 vCPUs (AMD EPYC).", "r²SCAN+rVV10 single point of a slab in our DFT code, 3 runs (72 to 152 atoms): 32 to 139 s each on 16 vCPUs (AMD EPYC, Intel Xeon)."]}